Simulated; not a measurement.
{"series": "The 180° wall on (10-10), the zigzag inversion boundary IDB*, in AlN, with a vacancy of N, with a charge of +3, at (0.667, 0.333, 0) of the non-polar parent's cell", "what_changes": "the cell's width", "about": "These values are gathered from the members' own records, and the series may have further members that aren't given here. A pair of members is compared in the methods that have both. The methods disagree on it if two put it in opposite orders, each by more than any stated margin, and it's otherwise too close to tell if one is within that margin. Signs are counted likewise. A percentage is null where the mean size is within the margin. Agreement between methods doesn't show that they're right.", "quantities": [{"quantity": "the defect's binding energy to the wall, in eV", "methods_and_checks": ["Plane-wave PAW DFT at 0 K in the DFT code. The structures are r²SCAN+rVV10's, and the other methods are single points on those, scaled to their own lattices. No measured binding energy was found. In cells of 1.5 to 2.25 times the area, those of 54 cases in wurtzites changed on average by 7% of their mean size (one more took another form), three in PbTiO₃ by 27% and nine in HfO₂ by 23%."], "members": [{"member": "one defect to 93 Å²", "r²SCAN+rVV10": 0.549, "r²SCAN": 0.531, "PBEsol": 0.522, "LDA": 0.543, "HSE06": 0.535}, {"member": "one defect to 185 Å²", "r²SCAN+rVV10": 0.528, "r²SCAN": 0.509, "PBEsol": 0.504, "LDA": 0.523, "HSE06": 0.511}], "agreement": {"margin": 0.02, "all methods": {"on_each_member's_sign": {"agree": 2, "disagree": 0}, "on_each_pair's_order": {"agree": 0, "disagree": 0, "too_close_to_tell": 1}}, "r²SCAN against r²SCAN+rVV10": {"on_each_member's_sign": {"agree": 2, "disagree": 0}, "on_each_pair's_order": {"agree": 1, "disagree": 0}, "mean_difference": -0.0185, "mean_absolute_difference_as_percent_of_the_mean_size": 3.4, "mean_absolute_difference_in_changes_between_members_as_percent_of_their_mean_size": 4.8}, "PBEsol against r²SCAN+rVV10": {"on_each_member's_sign": {"agree": 2, "disagree": 0}, "on_each_pair's_order": {"agree": 0, "disagree": 0, "too_close_to_tell": 1}, "mean_difference": -0.0255, "mean_absolute_difference_as_percent_of_the_mean_size": 4.7, "mean_absolute_difference_in_changes_between_members_as_percent_of_their_mean_size": 14.3}, "LDA against r²SCAN+rVV10": {"on_each_member's_sign": {"agree": 2, "disagree": 0}, "on_each_pair's_order": {"agree": 0, "disagree": 0, "too_close_to_tell": 1}, "mean_difference": -0.0055, "mean_absolute_difference_as_percent_of_the_mean_size": 1.0, "mean_absolute_difference_in_changes_between_members_as_percent_of_their_mean_size": 4.8}, "HSE06 against r²SCAN+rVV10": {"on_each_member's_sign": {"agree": 2, "disagree": 0}, "on_each_pair's_order": {"agree": 1, "disagree": 0}, "mean_difference": -0.0155, "mean_absolute_difference_as_percent_of_the_mean_size": 2.9, "mean_absolute_difference_in_changes_between_members_as_percent_of_their_mean_size": 14.3}}}, {"quantity": "the barrier of the step through the defect, as the mean of its two directions, less the clean wall's, in eV", "methods_and_checks": ["Plane-wave PAW DFT at 0 K in the DFT code. The structures are r²SCAN+rVV10's, and the other methods are single points on those, scaled to their own lattices. These barriers are for a periodic cell, and none has been checked against a measurement. In AlN eight defects' effects on one changed by 100% of their mean size, on average, in a cell of twice the area. The wall was held flat, so that all the rows of atoms in one plane reverse together. A wall that moves row by row meets lower barriers."], "members": [{"member": "one defect to 93 Å²", "r²SCAN+rVV10": -0.469, "r²SCAN": -0.437, "PBEsol": -0.479, "LDA": -0.498, "HSE06": -0.42}, {"member": "one defect to 185 Å²", "note": "Band 3 didn't fully converge, and the largest force at its top is 0.03 eV/Å.", "r²SCAN+rVV10": -1.327, "r²SCAN": -1.296, "PBEsol": -1.266, "LDA": -1.307, "HSE06": -1.289}], "agreement": {"margin": 0.02, "all methods": {"on_each_member's_sign": {"agree": 2, "disagree": 0}, "on_each_pair's_order": {"agree": 1, "disagree": 0}}, "r²SCAN against r²SCAN+rVV10": {"on_each_member's_sign": {"agree": 2, "disagree": 0}, "on_each_pair's_order": {"agree": 1, "disagree": 0}, "mean_difference": 0.0315, "mean_absolute_difference_as_percent_of_the_mean_size": 3.5, "mean_absolute_difference_in_changes_between_members_as_percent_of_their_mean_size": 0.1}, "PBEsol against r²SCAN+rVV10": {"on_each_member's_sign": {"agree": 2, "disagree": 0}, "on_each_pair's_order": {"agree": 1, "disagree": 0}, "mean_difference": 0.0255, "mean_absolute_difference_as_percent_of_the_mean_size": 4.0, "mean_absolute_difference_in_changes_between_members_as_percent_of_their_mean_size": 8.3}, "LDA against r²SCAN+rVV10": {"on_each_member's_sign": {"agree": 2, "disagree": 0}, "on_each_pair's_order": {"agree": 1, "disagree": 0}, "mean_difference": -0.0045, "mean_absolute_difference_as_percent_of_the_mean_size": 2.7, "mean_absolute_difference_in_changes_between_members_as_percent_of_their_mean_size": 5.7}, "HSE06 against r²SCAN+rVV10": {"on_each_member's_sign": {"agree": 2, "disagree": 0}, "on_each_pair's_order": {"agree": 1, "disagree": 0}, "mean_difference": 0.0435, "mean_absolute_difference_as_percent_of_the_mean_size": 4.8, "mean_absolute_difference_in_changes_between_members_as_percent_of_their_mean_size": 1.3}}}, {"quantity": "the highest climb to pass the defect, in the harder direction, less the clean wall's barrier, in eV", "methods_and_checks": ["Plane-wave PAW DFT at 0 K in the DFT code. The structures are r²SCAN+rVV10's, and the other methods are single points on those, scaled to their own lattices. These barriers are for a periodic cell, and none has been checked against a measurement. In AlN eight defects' effects on one changed by 100% of their mean size, on average, in a cell of twice the area. The wall was held flat, so that all the rows of atoms in one plane reverse together. A wall that moves row by row meets lower barriers."], "members": [{"member": "one defect to 93 Å²", "r²SCAN+rVV10": 0.745, "r²SCAN": 0.721, "PBEsol": 0.703, "LDA": 0.728, "HSE06": 0.738}, {"member": "one defect to 185 Å²", "note": "Band 3 didn't fully converge, and the largest force at its top is 0.03 eV/Å.", "r²SCAN+rVV10": 0.531, "r²SCAN": 0.51, "PBEsol": 0.508, "LDA": 0.533, "HSE06": 0.516}], "agreement": {"margin": 0.02, "all methods": {"on_each_member's_sign": {"agree": 2, "disagree": 0}, "on_each_pair's_order": {"agree": 1, "disagree": 0}}, "r²SCAN against r²SCAN+rVV10": {"on_each_member's_sign": {"agree": 2, "disagree": 0}, "on_each_pair's_order": {"agree": 1, "disagree": 0}, "mean_difference": -0.0225, "mean_absolute_difference_as_percent_of_the_mean_size": 3.5, "mean_absolute_difference_in_changes_between_members_as_percent_of_their_mean_size": 1.4}, "PBEsol against r²SCAN+rVV10": {"on_each_member's_sign": {"agree": 2, "disagree": 0}, "on_each_pair's_order": {"agree": 1, "disagree": 0}, "mean_difference": -0.0325, "mean_absolute_difference_as_percent_of_the_mean_size": 5.1, "mean_absolute_difference_in_changes_between_members_as_percent_of_their_mean_size": 8.9}, "LDA against r²SCAN+rVV10": {"on_each_member's_sign": {"agree": 2, "disagree": 0}, "on_each_pair's_order": {"agree": 1, "disagree": 0}, "mean_difference": -0.0075, "mean_absolute_difference_as_percent_of_the_mean_size": 1.5, "mean_absolute_difference_in_changes_between_members_as_percent_of_their_mean_size": 8.9}, "HSE06 against r²SCAN+rVV10": {"on_each_member's_sign": {"agree": 2, "disagree": 0}, "on_each_pair's_order": {"agree": 1, "disagree": 0}, "mean_difference": -0.011, "mean_absolute_difference_as_percent_of_the_mean_size": 1.7, "mean_absolute_difference_in_changes_between_members_as_percent_of_their_mean_size": 3.7}}}]}